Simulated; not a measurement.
{"series": "Adsorption of fluorinating gases on hydroxylated wurtzite ZnO(10-10), with 3.0 terminal OH, 3.0 bridging OH and 3.0 H₂O per nm²", "what_changes": "the gas", "about": "These values are gathered from the members' own records, and the series may have further members that aren't given here. A pair of members is compared in the methods that have both. The methods disagree on it if two put it in opposite orders, each by more than any stated margin, and it's otherwise too close to tell if one is within that margin. Signs are counted likewise. A percentage is null where the mean size is within the margin. Agreement between methods doesn't show that they're right.", "quantities": [{"quantity": "adsorption energy, in eV", "methods_and_checks": ["Plane-wave PAW DFT, with one adsorbate in a periodic slab's cell. A learned potential proposed the poses, r²SCAN+rVV10 relaxed the best, and the other functionals took its lowest structure, which they relaxed again on metals and left as it was elsewhere, so another form may be lower in them. Each value is for the lowest structure found in which the adsorbate stays whole, counted from the clean slab and the free adsorbate, and is negative for binding. A member that reacted in every start, or in effect in its lowest structure, is missing. Reactions weren't searched for and no barrier was calculated, so a member with no remark on a lower product may be only metastable too. Members can also differ in their cell, as each one's coverage shows, and unlike surfaces in their slab's thickness and in how fully they're ended."], "members": [{"member": "HF", "note": "0.7 per nm²; hydrogen-bonded; the search also met a lower product of a reaction, at -0.97 eV in r²SCAN+rVV10; its class is unchecked against measurements", "r²SCAN+rVV10": -0.84, "rev-vdW-DF2": -0.79, "RPBE-D3": -0.73, "HSE06-D3": -0.8, "ωB97M-V": -0.73}, {"member": "F2", "note": "0.7 per nm²; hydrogen-bonded; the search also met a lower product of a reaction, at -2.27 eV in r²SCAN+rVV10; its class is unchecked against measurements", "r²SCAN+rVV10": -0.24, "rev-vdW-DF2": -0.32, "RPBE-D3": -0.25, "HSE06-D3": 0.07, "ωB97M-V": 0.19}, {"member": "NF3", "note": "0.7 per nm²; no bond to the surface; the search also met a lower product of a reaction, at -3.95 eV in r²SCAN+rVV10; its class is unchecked against measurements", "r²SCAN+rVV10": -0.3, "rev-vdW-DF2": -0.17, "RPBE-D3": -0.13, "HSE06-D3": -0.15, "ωB97M-V": -0.25}, {"member": "SF6", "note": "0.7 per nm²; no bond to the surface; its class is unchecked against measurements", "r²SCAN+rVV10": -0.34, "rev-vdW-DF2": -0.22, "RPBE-D3": -0.25, "HSE06-D3": -0.27, "ωB97M-V": -0.31}, {"member": "ClF3", "note": "0.7 per nm²; Cl bonded to the surface's O at 1.85 Å, hydrogen-bonded, with 1 Cl–F bond much stretched, with 1 O–H bond of the slab opened; the search also met a lower product of a reaction, at -2.67 eV in r²SCAN+rVV10; its class is unchecked against measurements; its own record has a doubt", "r²SCAN+rVV10": -1.23, "rev-vdW-DF2": -1.11, "RPBE-D3": -0.92, "HSE06-D3": -0.84, "ωB97M-V": -0.77}, {"member": "XeF2", "note": "0.7 per nm²; no bond to the surface; the search also met a lower product of a reaction, at -1.92 eV in r²SCAN+rVV10; its class is unchecked against measurements", "r²SCAN+rVV10": -0.5, "rev-vdW-DF2": -0.37, "RPBE-D3": -0.36, "HSE06-D3": -0.44, "ωB97M-V": -0.47}], "agreement": {"margin": 0.05, "all methods": {"on_each_member's_sign": {"agree": 5, "disagree": 1}, "on_each_pair's_order": {"agree": 10, "disagree": 2, "too_close_to_tell": 3}}, "rev-vdW-DF2 against r²SCAN+rVV10": {"on_each_member's_sign": {"agree": 6, "disagree": 0}, "on_each_pair's_order": {"agree": 11, "disagree": 2, "too_close_to_tell": 2}, "mean_difference": 0.0783, "mean_absolute_difference_as_percent_of_the_mean_size": 18.3, "mean_absolute_difference_in_changes_between_members_as_percent_of_their_mean_size": 19.2}, "RPBE-D3 against r²SCAN+rVV10": {"on_each_member's_sign": {"agree": 6, "disagree": 0}, "on_each_pair's_order": {"agree": 12, "disagree": 1, "too_close_to_tell": 2}, "mean_difference": 0.135, "mean_absolute_difference_as_percent_of_the_mean_size": 24.1, "mean_absolute_difference_in_changes_between_members_as_percent_of_their_mean_size": 27.8}, "HSE06-D3 against r²SCAN+rVV10": {"on_each_member's_sign": {"agree": 5, "disagree": 1}, "on_each_pair's_order": {"agree": 13, "disagree": 0, "too_close_to_tell": 2}, "mean_difference": 0.17, "mean_absolute_difference_as_percent_of_the_mean_size": 29.6, "mean_absolute_difference_in_changes_between_members_as_percent_of_their_mean_size": 38.3}, "ωB97M-V against r²SCAN+rVV10": {"on_each_member's_sign": {"agree": 5, "disagree": 1}, "on_each_pair's_order": {"agree": 13, "disagree": 0, "too_close_to_tell": 2}, "mean_difference": 0.185, "mean_absolute_difference_as_percent_of_the_mean_size": 32.2, "mean_absolute_difference_in_changes_between_members_as_percent_of_their_mean_size": 50.7}}}]}